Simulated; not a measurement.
{"formula": "Cs2NbI4Cl2", "space_group": "I4/mmm", "property": "magnetic ground state among collinear orders", "method": {"name": "r²SCAN+rVV10", "program": "dft", "known_error": "On insulators without a U in our tests, it told rightly whether a magnet has a net moment or is an antiferromagnet in 124 of 135, missed measured ordered moments by 0.4 μB on average, and gave an order to 9 of 22 that really have none. Its competing phases and elements may have used any of our builds. Put on one zero, their energies agreed within 0.13 meV per atom in nine of ten, but about one magnetic run in fifty ended in another state."}, "notes": ["The moments are spins alone, and a site's is that within a sphere whose radius is about 0.4 of its atom's shortest bond. That holds only a third to three quarters of a 4d or 5d ion's spin.", "The values with spin–orbit coupling rest on a further run, with no atom moved and the spins started along c. All the others leave it out.", "Without a U, the gap in r²SCAN+rVV10 of a compound with moments on an open d shell can be several times too narrow."], "caution": "Some of these results are doubtful; see the notes after them.", "values": {"magnetic_order": "antiferromagnetic", "kind_of_order_is_decided_in_this_method": true, "net_moment_μB_per_formula_unit": 0.0, "site_moments_μB": {"Nb": [0.6, -0.6]}, "with_spin_orbit": {"sizes_of_spin_moments_μB": {"Nb": 0.6}}, "without_it_on_the_same_k_points": {"sizes_of_spin_moments_μB": {"Nb": 0.6}}, "list_of_orders": [{"order": "the ground state's order (spins opposed in half of the Nb–Nb pairs at 7.79 Å)", "energy_meV_per_magnetic_atom": -5.5}, {"order": "spins opposed in all of the Nb–Nb pairs at 7.79 Å", "energy_meV_per_magnetic_atom": 0.0}, {"order": "parallel spins", "energy_meV_per_magnetic_atom": 0}, {"order": "no moments", "energy_meV_per_magnetic_atom": 368}]}, "structure": {"cell": {"a": 8.246, "c": 10.326}, "sites": [["Cs", "4d", 0, 0.5, 0.25], ["Nb", "2a", 0, 0, 0], ["I", "8h", 0.2443, 0.2443, 0], ["Cl", "4e", 0, 0, 0.2289]], "relaxed_in": "r²SCAN+rVV10", "starting_structure": "a guess, made by putting other elements into another crystal's structure, and relaxing or resizing it with learned potentials"}, "ground_state": {"method": "r²SCAN+rVV10", "program": "dft", "energy_above_hull_meV_per_atom": 1}, "notes_on_the_results": {"notes": ["By their coarse meshes of k-points, the list's energies can be several meV off.", "Spins are opposed in half of the Nb–Nb pairs at 7.79 Å and in all at 8.25 Å. The spins form alternating (110) layers, 5.8 Å apart. With its spins parallel, the net moment is 1.00 μB per formula unit, which counts the spin outside the spheres too.", "This is the lowest state found from four collinear starts. The list's distances and energies, per Nb, are from rougher runs with fewer k-points, on the structure relaxed from parallel spins. With the full k-points, and relaxed only where that promised a gain, this state lies 5.4 meV per Nb below parallel spins. Relaxing this order promised next to no gain, so its structure is the one to which the parallel start relaxed. In the list, the state at +368 is a metal."]}}